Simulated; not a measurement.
{"series": "Adsorption of NHx on Ge(100)-(2×1), with one OH and one H on each dimer, and every OH on the same side of the row", "what_changes": "the number of H", "about": "These values are gathered from the members' own records, and the series may have further members that aren't given here. A pair of members is compared in the methods that have both. The methods disagree on it if two put it in opposite orders, each by more than any stated margin, and it's otherwise too close to tell if one is within that margin. Signs are counted likewise. A percentage is null where the mean size is within the margin. Agreement between methods doesn't show that they're right.", "quantities": [{"quantity": "adsorption energy, in eV", "methods_and_checks": ["Plane-wave PAW DFT, with one adsorbate in a periodic slab's cell. A learned potential proposed the poses, r²SCAN+rVV10 relaxed the best, and the other functionals took its lowest structure, which they relaxed again on metals and left as it was elsewhere, so another form may be lower in them. Each value is for the lowest structure found in which the adsorbate stays whole, counted from the clean slab and the free adsorbate, and is negative for binding. A member that reacted in every start, or in effect in its lowest structure, is missing. Reactions weren't searched for and no barrier was calculated, so a member with no remark on a lower product may be only metastable too. Members can also differ in their cell, as each one's coverage shows, and unlike surfaces in their slab's thickness and in how fully they're ended."], "members": [{"member": "N", "note": "0.8 per nm²; N bonded to the surface's Ge at 1.80 Å, with 1 Ge–Ge bond of the slab opened, reaching below the outermost atoms; the search also met a lower product of a reaction, at -3.88 eV in r²SCAN+rVV10; its class is unchecked against measurements; its own record has a doubt", "r²SCAN+rVV10": -3.48, "rev-vdW-DF2": -3.8, "RPBE-D3": -3.61, "HSE06-D3": -3.38}, {"member": "NH2", "note": "0.8 per nm²; N bonded to the surface's Ge at 1.89 Å, hydrogen-bonded, with 1 Ge–Ge bond of the slab opened; the search also met a lower product of a reaction, at -2.32 eV in r²SCAN+rVV10; its class is unchecked against measurements", "r²SCAN+rVV10": -1.6, "rev-vdW-DF2": -1.76, "RPBE-D3": -1.61, "HSE06-D3": -1.62, "ωB97M-V": -1.65}, {"member": "NH3", "note": "0.8 per nm²; hydrogen-bonded; its class is unchecked against measurements", "r²SCAN+rVV10": -0.68, "rev-vdW-DF2": -0.66, "RPBE-D3": -0.62, "HSE06-D3": -0.67, "ωB97M-V": -0.6}], "agreement": {"margin": 0.05, "all methods": {"on_each_member's_sign": {"agree": 3, "disagree": 0}, "on_each_pair's_order": {"agree": 3, "disagree": 0}}, "rev-vdW-DF2 against r²SCAN+rVV10": {"on_each_member's_sign": {"agree": 3, "disagree": 0}, "on_each_pair's_order": {"agree": 3, "disagree": 0}, "mean_difference": -0.153, "mean_absolute_difference_as_percent_of_the_mean_size": 8.7, "mean_absolute_difference_in_changes_between_members_as_percent_of_their_mean_size": 12.1}, "RPBE-D3 against r²SCAN+rVV10": {"on_each_member's_sign": {"agree": 3, "disagree": 0}, "on_each_pair's_order": {"agree": 3, "disagree": 0}, "mean_difference": -0.0267, "mean_absolute_difference_as_percent_of_the_mean_size": 3.5, "mean_absolute_difference_in_changes_between_members_as_percent_of_their_mean_size": 6.8}, "HSE06-D3 against r²SCAN+rVV10": {"on_each_member's_sign": {"agree": 3, "disagree": 0}, "on_each_pair's_order": {"agree": 3, "disagree": 0}, "mean_difference": 0.03, "mean_absolute_difference_as_percent_of_the_mean_size": 2.3, "mean_absolute_difference_in_changes_between_members_as_percent_of_their_mean_size": 4.3}, "ωB97M-V against r²SCAN+rVV10": {"on_each_member's_sign": {"agree": 2, "disagree": 0}, "on_each_pair's_order": {"agree": 1, "disagree": 0}, "mean_difference": 0.015, "mean_absolute_difference_as_percent_of_the_mean_size": 5.7, "mean_absolute_difference_in_changes_between_members_as_percent_of_their_mean_size": 14.1}}}]}